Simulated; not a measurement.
{"material": "P6₃/mmc Nb₄AlC₃(0001) on Pnma Sb₂Se₃(100)", "family": "metals on semiconductors and insulators", "design": {"substrate": "Sb2Se3", "film": "Nb4AlC3", "fit": 1}, "method": "One abrupt interface between two stoichiometric slabs in vacuum, at 0 K, with the film strained to the substrate. Indices are on the axes of each space group's standard setting. Each crystal was relaxed beforehand in r²SCAN+rVV10 in VASP. The learned potential PET-MAD ranked its faces and endings, and with D3 chose the arrangement, and but for magnetic metals and some other magnets set the film's thinning and inner displacements and each slab's far face, which DFT holds as they are. r²SCAN+rVV10 in our DFT code (PAW, 480 eV, dipole correction) relaxed up to 6 Å on each side of the interface, and the same atoms of each slab alone, for up to three pairs of endings. The values are those of the pair with the highest work of separation less the cost of its two cuts, which is the potential's less what the bare slabs gain in DFT. Band edges are those of the unstrained bulk crystals in HSE06, plus any spin–orbit shift from r²SCAN in VASP, lined up by the atoms' potentials in each slab's middle, and followed to the interface along any field there.", "check_against_measurements": {"summary": "The barriers were compared with published measurements on 249 pairs, whatever face was measured and with a pair's two barriers related by its measured gap, and were 0.45 eV off for electrons and 0.53 for holes (root mean square), with the largest misses on wide gaps. Their differences between two substrates under one metal beat predicting none, though for electrons only narrowly without the gaps of over 5 eV, but those between two metals on one substrate didn't: they were 0.44 eV off against 0.38, though 70% of those measured at 0.2 eV or more had the right sign. The works were compared with those of 62 pairs, mostly from liquid drops on ceramics or glass and then raised by 28% (the median by which the solid metals' calculated surface energies exceed their liquids' measured surface tensions), and were 0.76 J/m² too high on average, most of all on nitrides, SiC and diamond, and their differences were worse than predicting none (1.04 against 0.54 J/m²). The dipole is unchecked. Where two metals' barriers were calculated to differ by 0.65 eV or more, the measured difference was typically a third of that, so a ranking of metals is the calculation's, and may not hold in real contacts. The 25 electron barriers that were calculated at 0.6 eV or less, with 1.5 eV or more for holes, were 0.5 eV too low on average. About a fifth of the library was added after this comparison: most of its magnets, ordered alloys and semimetals, every crystal of over 24 atoms, and those with Pr, Nd or a noble gas. Eleven electron barriers with those metals, seven of them Cr's, were then 0.77 eV off, or 0.43 without Cr on BN, which was 2.2 eV too low. Three more were stopped unfinished.", "properties": {"electron barrier": {"bar": "missed, with an error in a change of substrate of 0.63 eV, against a bar of 0.40 and 1.31 for predicting no change", "least_change_taken_as_resolved": "0.65 eV"}, "hole barrier": {"bar": "missed, with an error in a change of substrate of 0.80 eV, against a bar of 0.40 and 1.71 for predicting no change", "least_change_taken_as_resolved": "0.8 eV"}}, "failed": {"a barrier's change between two metals on one substrate": "an error of 0.44 eV, against a bar of 0.40 and 0.38 for predicting no change", "work of separation": "an error in a change of 1.04 J/m², against a bar of 0.45 and 0.54 for predicting no change"}}, "known_limit": "Against measurements of liquid metals on crystals with a gap, this method's works of separation did worse than predicting no change. They are those of ideal, clean faces, and can be many times the measured ones, above all on diamond, SiC and nitrides.", "warnings": ["Nothing tests how far the two crystals would react in time, or whether this interface could be grown. Other faces, endings or oxygen contents can give very different values."], "caution": "Some of these results are doubtful; see the notes after them.", "substrate": {"formula": "Sb2Se3", "space_group": "Pnma", "lattice_lengths_A": [11.993, 3.991, 11.636], "face": "(100)", "cells_in_the_ending": 1, "outer_planes_before_relaxing": "Se, SbSe at 0.9 Å, SbSe at 2.0 Å, SbSe at 3.0 Å", "on_the_relaxed_bare_face": "each element's outermost atom lies at a depth of 0.0 Å for Se and 0.9 Å for Sb", "hse06_gap_eV": 1.34, "r2scan_rvv10_gap_without_spin_orbit_coupling_eV": 1.12, "spin_orbit_coupling_included": true, "bare_ionisation_energy_eV": 5.47, "bare_electron_affinity_eV": 4.13}, "film": {"formula": "Nb4AlC3", "space_group": "P6_3/mmc", "lattice_lengths_A": [3.135, 3.135, 24.262], "face": "(0001)", "cells_in_the_ending": 1, "outer_planes_before_relaxing": "Nb, C at 1.2 Å, Nb at 2.5 Å", "on_the_relaxed_bare_face": "each element's outermost atom lies at a depth of 0.0 Å for Nb, 1.1 Å for C and 9.8 Å for Al", "note": "The lattice lengths are the unstrained crystal's, and the bare levels the strained film's.", "bare_work_function_eV": 4.61}, "fit": "11 cells of Nb₄AlC₃(0001) on 2 of Sb₂Se₃(100), with [5-4-10] along [010], in 92.9 Å² and 168 atoms; the film is strained by +3.9% and −4.6% in the plane and +0.6% along its normal", "values": {"electron_barrier_eV": 0.6, "hole_barrier_eV": 0.74, "work_of_separation_J_per_m2": 2.51, "shortest_distance_across_A": 2.54, "interface_dipole_eV": -0.12}, "standard_errors": {}, "definitions": {"electron_barrier_eV": "The substrate's conduction edge less the Fermi level.", "hole_barrier_eV": "The Fermi level less the substrate's valence edge.", "work_of_separation_J_per_m2": "The energy to part the interface into two relaxed slabs, with the film still strained.", "shortest_distance_across_A": "The shortest distance between an atom of the substrate and one of the film.", "interface_dipole_eV": "How far joining raises the film's levels against the substrate's, from where a common vacuum level puts them."}, "search": ["the learned potential PET-MAD, with D3's dispersion, relaxed 32 placings of 2 pairs of endings, and has a work of separation of 2.81 J/m² for this one", "Sb₂Se₃ ends, before relaxing and in one cell of its face, in Se, SbSe at 0.9 Å, SbSe at 2.0 Å, SbSe at 3.0 Å", "Nb₄AlC₃ ends, before relaxing and in one cell of its face, in Nb, C at 1.2 Å, Nb at 2.5 Å"], "other_endings": ["in the same DFT with Nb₄AlC₃ ending in Al, Nb at 2.3 Å, which ranks 0.84 J/m² behind: electron barrier 0.76 eV, hole barrier 0.58 eV, dipole −0.51 eV and work of separation 1.75 J/m², with a bare work function of 4.38 eV for Nb₄AlC₃ and Al–Se nearest across (its joined cell's furthest atom, of Se, moved 3.46 Å; less sure, for a rearranged joined cell and the start of a reaction or of mixing)"], "bonding": "shortest distance across 2.54 Å (Nb–Se, the film's atom first); contacts within 1.17 times their covalent radii and 0.7 Å of both atoms' shortest: Nb–Se 12.9 per nm² at 2.54–2.80 Å, Nb–Sb 6.5 per nm² at 2.76–3.25 Å", "structure": {"cell_A": [[7.983, 0.0, 0.0], [0.0, 11.636, 0.0], [0.0, 0.0, 50.4]], "symbols": "Se Sb Se Se Sb Sb Se Se Sb Se Se Sb Se Se Sb Sb Se Se Sb Se Se Sb Se Se Sb Sb Se Se Sb Se Se Sb Se Se Sb Sb Se Se Sb Se Se Sb Se Se Sb Sb Se Se Sb Se Se Sb Se Se Sb Sb Se Se Sb Se Se Sb Se Se Sb Sb Se Se Sb Se Se Sb Se Se Sb Sb Se Se Sb Se Al Nb C Nb C Nb C Nb Al Nb C Nb C Nb C Nb Al Nb C Nb C Nb C Nb Al Nb C Nb C Nb C Nb Al Nb C Nb C Nb C Nb Al Nb C Nb C Nb C Nb Al Nb C Nb C Nb C Nb Al Nb C Nb C Nb C Nb Al Nb C Nb C Nb C Nb Al Nb C Nb C Nb C Nb Al Nb C Nb C Nb C Nb", "substrate_atoms": 80, "positions_from_the_learned_potential_A": [[0.99, 2.22, 7.29], [2.99, 0.53, 8.17], [2.99, 5.28, 8.11], [1.0, 10.08, 9.29], [0.99, 4.04, 9.35], [2.99, 7.88, 10.27], [2.99, 1.49, 10.54], [0.99, 6.42, 11.37], [0.99, 11.21, 11.62], [2.99, 9.39, 12.44], [1.0, 3.57, 13.4], [2.99, 5.38, 14.18], [2.99, 0.63, 14.39], [1.0, 7.3, 15.28], [1.0, 2.0, 15.56], [2.99, 9.64, 16.28], [2.99, 4.33, 16.56], [1.0, 11.0, 17.45], [1.0, 6.26, 17.66], [2.99, 8.07, 18.44], [1.0, 2.25, 19.39], [2.99, 0.44, 20.17], [2.99, 5.18, 20.39], [1.0, 10.15, 21.27], [1.0, 3.82, 21.56], [2.99, 7.81, 22.27], [2.99, 1.49, 22.55], [1.0, 6.45, 23.44], [1.0, 11.2, 23.66], [2.99, 9.39, 24.44], [0.41, 3.44, 25.36], [2.93, 5.88, 26.64], [2.64, 0.74, 26.41], [1.13, 8.65, 27.22], [0.57, 2.24, 27.59], [2.62, 10.52, 28.26], [2.6, 4.27, 28.72], [1.2, 1.26, 31.25], [7.94, 6.3, 31.0], [2.1, 9.28, 31.26], [4.99, 2.22, 7.29], [6.98, 0.53, 8.17], [6.98, 5.28, 8.11], [4.99, 10.08, 9.29], [4.98, 4.04, 9.35], [6.98, 7.88, 10.27], [6.98, 1.49, 10.54], [4.99, 6.42, 11.37], [4.98, 11.21, 11.62], [6.99, 9.39, 12.44], [4.99, 3.57, 13.4], [6.99, 5.38, 14.18], [6.99, 0.63, 14.39], [4.99, 7.3, 15.28], [4.99, 2.0, 15.56], [6.99, 9.64, 16.28], [6.99, 4.33, 16.56], [4.99, 11.0, 17.45], [4.99, 6.26, 17.66], [6.99, 8.07, 18.44], [4.99, 2.25, 19.39], [6.99, 0.44, 20.17], [6.99, 5.18, 20.39], [4.99, 10.15, 21.27], [4.99, 3.82, 21.56], [6.99, 7.81, 22.27], [6.99, 1.49, 22.55], [4.99, 6.45, 23.44], [4.99, 11.2, 23.66], [6.99, 9.39, 24.44], [4.58, 3.85, 25.59], [6.64, 5.39, 26.34], [6.77, 0.28, 26.95], [4.8, 7.3, 27.49], [4.49, 2.55, 27.94], [7.76, 10.27, 28.73], [6.62, 4.16, 28.67], [4.54, 2.31, 31.27], [4.83, 6.23, 30.98], [5.38, 10.41, 31.25], [0.71, 2.99, 43.11], [0.25, 4.76, 40.89], [1.97, 4.41, 39.71], [0.78, 2.99, 38.4], [0.34, 4.74, 37.07], [2.07, 4.37, 35.72], [0.88, 2.96, 34.41], [0.45, 4.77, 33.3], [2.88, 0.88, 43.11], [2.43, 2.64, 40.89], [4.15, 2.29, 39.71], [2.96, 0.88, 38.4], [2.51, 2.63, 37.07], [4.22, 2.3, 35.71], [3.05, 0.87, 34.34], [2.61, 2.59, 33.15], [5.79, 1.93, 43.11], [5.33, 3.7, 40.89], [7.05, 3.35, 39.71], [5.87, 1.94, 38.4], [5.41, 3.69, 37.06], [7.12, 3.34, 35.71], [5.92, 1.95, 34.39], [5.48, 3.73, 33.2], [2.16, 9.34, 43.11], [1.71, 11.1, 40.89], [3.42, 10.75, 39.71], [2.24, 9.34, 38.4], [1.79, 11.1, 37.07], [3.51, 10.76, 35.68], [2.35, 9.33, 34.41], [1.83, 11.06, 33.19], [5.06, 10.4, 43.11], [4.61, 0.53, 40.89], [6.32, 0.17, 39.71], [5.14, 10.4, 38.4], [4.68, 0.53, 37.06], [6.4, 0.19, 35.72], [5.22, 10.35, 34.41], [4.81, 0.51, 33.2], [7.96, 11.45, 43.11], [7.51, 1.58, 40.89], [1.24, 1.23, 39.71], [0.06, 11.46, 38.4], [7.59, 1.58, 37.06], [1.34, 1.23, 35.73], [0.14, 11.47, 34.38], [7.68, 1.62, 33.27], [1.43, 6.16, 43.11], [0.98, 7.93, 40.89], [2.69, 7.58, 39.71], [1.51, 6.17, 38.4], [1.06, 7.94, 37.08], [2.77, 7.58, 35.73], [1.58, 6.16, 34.45], [1.13, 7.92, 33.25], [4.34, 7.22, 43.11], [3.88, 8.99, 40.89], [5.6, 8.64, 39.71], [4.41, 7.23, 38.4], [3.96, 8.99, 37.06], [5.68, 8.63, 35.74], [4.47, 7.22, 34.44], [4.02, 8.96, 33.1], [7.24, 8.28, 43.11], [6.79, 10.05, 40.89], [0.52, 9.69, 39.71], [7.32, 8.28, 38.4], [6.86, 10.05, 37.06], [0.63, 9.71, 35.73], [7.42, 8.3, 34.45], [6.9, 10.02, 33.27], [3.61, 4.05, 43.11], [3.16, 5.81, 40.89], [4.87, 5.46, 39.71], [3.69, 4.05, 38.4], [3.24, 5.8, 37.07], [4.97, 5.46, 35.75], [3.79, 4.07, 34.37], [3.31, 5.85, 33.28], [6.51, 5.11, 43.11], [6.06, 6.87, 40.89], [7.77, 6.52, 39.71], [6.59, 5.11, 38.4], [6.13, 6.87, 37.08], [7.87, 6.52, 35.78], [6.7, 5.13, 34.41], [6.23, 6.88, 33.32]], "relaxed_positions_A": [[0.99, 2.22, 7.29], [2.99, 0.53, 8.17], [2.99, 5.28, 8.11], [1.0, 10.08, 9.29], [0.99, 4.04, 9.35], [2.99, 7.88, 10.27], [2.99, 1.49, 10.54], [0.99, 6.42, 11.37], [0.99, 11.21, 11.62], [2.99, 9.39, 12.44], [1.0, 3.57, 13.4], [2.99, 5.38, 14.18], [2.99, 0.63, 14.39], [1.0, 7.3, 15.28], [1.0, 2.0, 15.56], [2.99, 9.64, 16.28], [2.99, 4.33, 16.56], [1.0, 11.0, 17.45], [1.0, 6.26, 17.66], [2.99, 8.07, 18.44], [1.0, 2.25, 19.39], [2.99, 0.44, 20.17], [2.99, 5.18, 20.39], [1.0, 10.15, 21.27], [1.0, 3.82, 21.56], [2.99, 7.81, 22.27], [2.99, 1.49, 22.55], [1.0, 6.45, 23.44], [1.0, 11.2, 23.66], [2.99, 9.39, 24.44], [0.6, 3.71, 25.47], [3.06, 5.9, 26.9], [2.71, 0.84, 26.3], [1.14, 8.82, 27.18], [0.72, 2.18, 27.58], [2.58, 10.65, 28.26], [2.68, 4.24, 28.85], [1.24, 1.46, 31.1], [8.09, 6.41, 30.82], [2.06, 9.41, 31.12], [4.99, 2.22, 7.29], [6.98, 0.53, 8.17], [6.98, 5.28, 8.11], [4.99, 10.08, 9.29], [4.98, 4.04, 9.35], [6.98, 7.88, 10.27], [6.98, 1.49, 10.54], [4.99, 6.42, 11.37], [4.98, 11.21, 11.62], [6.99, 9.39, 12.44], [4.99, 3.57, 13.4], [6.99, 5.38, 14.18], [6.99, 0.63, 14.39], [4.99, 7.3, 15.28], [4.99, 2.0, 15.56], [6.99, 9.64, 16.28], [6.99, 4.33, 16.56], [4.99, 11.0, 17.45], [4.99, 6.26, 17.66], [6.99, 8.07, 18.44], [4.99, 2.25, 19.39], [6.99, 0.44, 20.17], [6.99, 5.18, 20.39], [4.99, 10.15, 21.27], [4.99, 3.82, 21.56], [6.99, 7.81, 22.27], [6.99, 1.49, 22.55], [4.99, 6.45, 23.44], [4.99, 11.2, 23.66], [6.99, 9.39, 24.44], [4.7, 4.0, 25.74], [6.85, 5.39, 26.54], [6.81, 0.45, 26.71], [4.79, 7.4, 28.2], [4.63, 2.51, 28.06], [7.67, 10.42, 28.57], [6.7, 4.12, 28.81], [4.58, 2.42, 31.13], [4.64, 6.68, 30.8], [5.37, 10.53, 31.11], [0.72, 3.09, 42.94], [0.27, 4.86, 40.72], [1.98, 4.51, 39.54], [0.8, 3.1, 38.23], [0.35, 4.86, 36.9], [2.07, 4.47, 35.55], [0.87, 3.06, 34.25], [0.41, 4.88, 33.13], [2.9, 0.98, 42.94], [2.44, 2.74, 40.72], [4.16, 2.39, 39.54], [2.98, 0.98, 38.23], [2.51, 2.73, 36.9], [4.23, 2.4, 35.56], [3.06, 0.97, 34.21], [2.62, 2.68, 33.04], [5.8, 2.04, 42.94], [5.35, 3.8, 40.72], [7.06, 3.45, 39.54], [5.88, 2.04, 38.23], [5.42, 3.79, 36.9], [7.13, 3.44, 35.56], [5.95, 2.07, 34.26], [5.47, 3.79, 33.08], [2.17, 9.44, 42.94], [1.72, 11.2, 40.72], [3.43, 10.85, 39.54], [2.25, 9.44, 38.23], [1.8, 11.2, 36.9], [3.52, 10.86, 35.52], [2.35, 9.44, 34.26], [1.82, 11.19, 33.06], [5.08, 10.5, 42.94], [4.62, 0.63, 40.72], [6.34, 0.28, 39.54], [5.15, 10.5, 38.23], [4.69, 0.63, 36.9], [6.43, 0.3, 35.55], [5.23, 10.47, 34.27], [4.82, 0.65, 33.07], [7.98, 11.56, 42.94], [7.52, 1.68, 40.72], [1.26, 1.33, 39.54], [0.07, 11.56, 38.23], [7.61, 1.69, 36.91], [1.34, 1.31, 35.56], [0.13, 11.56, 34.22], [7.7, 1.7, 33.12], [1.45, 6.27, 42.94], [0.99, 8.03, 40.72], [2.71, 7.68, 39.54], [1.52, 6.27, 38.23], [1.07, 8.04, 36.91], [2.77, 7.67, 35.56], [1.58, 6.26, 34.29], [1.14, 8.02, 33.09], [4.35, 7.32, 42.94], [3.9, 9.09, 40.72], [5.61, 8.74, 39.54], [4.43, 7.33, 38.23], [3.97, 9.09, 36.89], [5.67, 8.71, 35.54], [4.47, 7.31, 34.23], [4.01, 9.06, 32.93], [7.25, 8.38, 42.94], [6.8, 10.15, 40.72], [0.53, 9.8, 39.54], [7.33, 8.38, 38.23], [6.87, 10.14, 36.89], [0.6, 9.82, 35.56], [7.4, 8.38, 34.26], [6.9, 10.13, 33.1], [3.62, 4.15, 42.94], [3.17, 5.92, 40.72], [4.89, 5.56, 39.54], [3.7, 4.15, 38.23], [3.25, 5.92, 36.9], [4.98, 5.57, 35.56], [3.79, 4.16, 34.22], [3.28, 5.94, 33.08], [6.53, 5.21, 42.94], [6.07, 6.97, 40.72], [7.79, 6.62, 39.54], [6.6, 5.21, 38.23], [6.14, 6.98, 36.91], [7.86, 6.62, 35.58], [6.68, 5.22, 34.24], [6.24, 6.97, 33.07]], "largest_force_eV_per_A": 0.076}, "notes_on_the_results": {"warnings": ["The joined cell has rearranged, moving an atom of Se in Sb₂Se₃ by 3.5 Å, and another search could end elsewhere.", "The crystals have begun to react or mix, and the values include that. These atoms have lost at least half of their shortest bonds to their own crystal, and are bonded to the other: 4 Se of Sb₂Se₃ (from Sb to Nb) and 2 Sb of Sb₂Se₃ (from Se to Nb)."]}, "run_times": ["structure search with the learned potential PET-MAD and D3 (168 atoms): 402 s on 16 vCPUs (AMD EPYC).", "r²SCAN+rVV10 potentials and edges of a bulk crystal in our DFT code (20 atoms): 27 s on 16 vCPUs (AMD EPYC).", "HSE06 band edges of a bulk crystal in our DFT code (20 atoms): 43 s on 16 vCPUs (AMD EPYC).", "r²SCAN+rVV10 relaxation of a slab in our DFT code, 5 runs (80 to 168 atoms): 135 to 2,639 s each on 16 vCPUs (Intel Xeon).", "r²SCAN+rVV10 single point of a slab in our DFT code, 2 runs (168 atoms): 406 to 474 s each on 60 vCPUs (AMD EPYC, Intel Xeon).", "r²SCAN+rVV10 single point of a slab in our DFT code, 3 runs (80 to 88 atoms): 93 to 321 s each on 16 vCPUs (Intel Xeon)."]}